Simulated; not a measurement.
{"formula": "Sr2PdBr", "space_group": "P2_1/m", "property": "orbital make-up of the electronic states", "method": {"name": "r²SCAN+rVV10, with Löwdin's projections of the states", "program": "our DFT code", "known_error": "In our tests on 61 crystals, our DFT code and VASP agreed within 0.05 eV on a centre and 1 point on a share nine times in ten, but another choice of orbitals often changes a share by 10 to 60% of itself, and typically moves a centre by 0.1 eV, or by 0.3 for an early metal's d and 0.7 for a metal's p."}, "notes": ["Our DFT code projects the states on free atoms' orbitals, made orthogonal by Löwdin's method, and our own script averages over energy, so counts and shares are approximate.", "A shell's centre is the mean energy of the middle 80% of its filled states, over all its element's atoms, and its marks are the means around their 10% and 90% points. Its count includes its share of the bonds, so a formally empty shell has one too.", "Energies are from the Fermi level, and states are counted down to −12 eV, or −17 for Br 4p. A shell may have gaps between its marks, so its centre is a mean and needn't be a level. Weight in a distant band can pull a mark far out, and the centre too.", "Densities of states are of both spins, and are converged to about 5%, except beside narrow peaks and in dips. Those at the Fermi level are averaged over about 0.1 eV, so beside a steep edge they take in its tail.", "The rest of the states lies in shells that aren't named, such as most elements' outer s, or in no orbital, as between the atoms. Most metals' empty p shells aren't projected on, so their neighbours' counts and shares take in part of that weight.", "The empty d shell of Sr is projected on for the shares, and not for the counts.", "The d shell of Sr is wide enough to take in part of the neighbours' states, so its weight at the Fermi level can be too high.", "These states are calculated without spin–orbit coupling, which would split Br 4p."], "structure": {"cell": {"a": 6.247, "b": 4.433, "c": 8.903, "beta": 100.54}, "sites": [["Sr", "2e", 0.1798, 0.25, 0.1444], ["Sr", "2e", 0.298, 0.25, 0.7143], ["Pd", "2e", 0.6432, 0.25, 0.0437], ["Br", "2e", 0.7656, 0.25, 0.5681]], "relaxed_in": "r²SCAN+rVV10", "starting_structure": "a guess, made by putting other elements into another crystal's structure, and relaxing or resizing it with learned potentials"}, "values": {"filled_shells": {"Pd 4d": {"electrons_per_atom": 9.7, "centre_eV": -2.99, "lower_mark_eV": -3.6, "upper_mark_eV": -2.2}, "Br 4p": {"electrons_per_atom": 5.8, "centre_eV": -6.06, "lower_mark_eV": -6.7, "upper_mark_eV": -5.4}}, "states_at_the_fermi_level_per_eV_per_atom": 0.39, "mean_states_per_eV_per_atom_in_ranges_from_the_fermi_level": {"−1.5 to 0 eV": 0.26, "−0.3 to 0 eV": 0.3, "0 to 0.3 eV": 0.49, "0 to 1.5 eV": 0.7}, "shares_at_the_fermi_level_percent": {"Sr 4d": 59, "Pd 4d": 5, "Br 4p": 3, "the rest": 33}, "states_at_the_fermi_level_per_eV_per_atom_of_its_element": {"Sr 4d": 0.46, "Pd 4d": 0.081, "Br 4p": 0.039}}, "ground_state": {"method": "r²SCAN+rVV10", "program": "our DFT code", "energy_above_hull_meV_per_atom": 18, "magnetic_order": "none"}, "notes_on_the_results": {"notes": ["Within 1.5 eV of the Fermi level the density of states, per eV and atom and averaged over about 0.1 eV, is highest (1.04) at +1.35 eV. Within 1.5 eV of the Fermi level it is lowest (0.081) at −0.95 eV."]}, "run_times": {"this_property": ["Our DFT code, r²SCAN+rVV10 single point with density of states, 2 runs (8 atoms, 192 k-points, 1,320-point k-mesh for the density of states): 42 to 62 s each on 16 vCPUs (Intel Xeon).", "Of these, the runs added for the analysis of the shells (methods run: r²SCAN+rVV10) used 17 vCPU-minutes.", "Of these, the runs added for the analysis of the Fermi level (methods run: r²SCAN+rVV10) used 11 vCPU-minutes.", "A calculation may also rest on runs that weren't added for it."]}}